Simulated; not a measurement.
{"series": "Pairs of Ga on a site of Zr with a defect on a site of O in monoclinic ZrO2, at the charge +2", "what_changes": "the partner", "about": "These values are gathered from the members' own records, and the series may have further members that aren't given here. A pair of members is compared in the methods that have both. The methods disagree on it if two put it in opposite orders, each by more than any stated margin, and it's otherwise too close to tell if one is within that margin. Signs are counted likewise. A percentage is null where the mean size is within the margin. Agreement between methods doesn't show that they're right.", "quantities": [{"quantity": "the relaxation volume with the Fermi level tied to the conduction band's edge, in Å³", "methods_and_checks": ["Plane-wave PAW DFT, from supercells' stresses, with each method on its own lattice. Against measurements, and as a share of their mean size, HSE06 missed the volumes of 12 dopants in Si, Ge, GaAs and diamond by 20% on average, the pressure shifts of 16 levels in Si, Ge, GaAs and InP by 19%, and the traceless dipoles of 6 defects in Si and diamond by 26%, with every clear sign right. Most of those levels' shifts are largely the band's own. No other host was checked, and so no oxide or nitride."], "members": [{"member": "C on a site of O", "HSE06": 2.2, "DD-r²SCAN": 1.4, "r²SCAN": 1.5}, {"member": "N on a site of O", "HSE06": 1.2, "DD-r²SCAN": 1.8, "r²SCAN": 2.0}, {"member": "a vacancy of O", "HSE06": -3.0, "DD-r²SCAN": -2.9, "r²SCAN": -4.0}], "agreement": {"margin": 0.7, "all methods": {"on_each_member's_sign": {"agree": 3, "disagree": 0}, "on_each_pair's_order": {"agree": 2, "disagree": 0, "too_close_to_tell": 1}}, "DD-r²SCAN against HSE06": {"on_each_member's_sign": {"agree": 3, "disagree": 0}, "on_each_pair's_order": {"agree": 2, "disagree": 0, "too_close_to_tell": 1}, "mean_difference": -0.0333, "mean_absolute_difference_as_percent_of_the_mean_size": 23.4, "mean_absolute_difference_in_changes_between_members_as_percent_of_their_mean_size": 26.9}, "r²SCAN against HSE06": {"on_each_member's_sign": {"agree": 3, "disagree": 0}, "on_each_pair's_order": {"agree": 2, "disagree": 0, "too_close_to_tell": 1}, "mean_difference": -0.3, "mean_absolute_difference_as_percent_of_the_mean_size": 39.1, "mean_absolute_difference_in_changes_between_members_as_percent_of_their_mean_size": 34.6}}}]}